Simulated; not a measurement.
{"material": "I4/mmm Pt₂Si(100) on Fm-3m Mg₂Si(111)", "family": "metals on semiconductors and insulators", "design": {"substrate": "Mg2Si", "film": "Pt2Si", "fit": 1}, "method": "One abrupt interface between two stoichiometric slabs in vacuum, at 0 K, with the film strained to the substrate. Indices are on the axes of each space group's standard setting. Each crystal was relaxed beforehand in r²SCAN+rVV10 in VASP. The learned potential PET-MAD ranked its faces and endings, and with D3 chose the arrangement, and but for magnetic metals and some other magnets set the film's thinning and inner displacements and each slab's far face, which DFT holds as they are. r²SCAN+rVV10 in our DFT code (PAW, 480 eV, dipole correction) relaxed up to 6 Å on each side of the interface, and the same atoms of each slab alone, for up to three pairs of endings. The values are those of the pair with the highest work of separation less the cost of its two cuts, which is the potential's less what the bare slabs gain in DFT. Band edges are those of the unstrained bulk crystals in HSE06, plus any spin–orbit shift from r²SCAN in VASP, lined up by the atoms' potentials in each slab's middle, and followed to the interface along any field there.", "check_against_measurements": {"summary": "The barriers were compared with published measurements on 249 pairs, whatever face was measured and with a pair's two barriers related by its measured gap, and were 0.45 eV off for electrons and 0.53 for holes (root mean square), with the largest misses on wide gaps. Their differences between two substrates under one metal beat predicting none, though for electrons only narrowly without the gaps of over 5 eV, but those between two metals on one substrate didn't: they were 0.44 eV off against 0.38, though 70% of those measured at 0.2 eV or more had the right sign. The works were compared with those of 62 pairs, mostly from liquid drops on ceramics or glass and then raised by 28% (the median by which the solid metals' calculated surface energies exceed their liquids' measured surface tensions), and were 0.76 J/m² too high on average, most of all on nitrides, SiC and diamond, and their differences were worse than predicting none (1.04 against 0.54 J/m²). The dipole is unchecked. Where two metals' barriers were calculated to differ by 0.65 eV or more, the measured difference was typically a third of that, so a ranking of metals is the calculation's, and may not hold in real contacts. The 25 electron barriers that were calculated at 0.6 eV or less, with 1.5 eV or more for holes, were 0.5 eV too low on average. About a fifth of the library was added after this comparison: most of its magnets, ordered alloys and semimetals, every crystal of over 24 atoms, and those with Pr, Nd or a noble gas. Eleven electron barriers with those metals, seven of them Cr's, were then 0.77 eV off, or 0.43 without Cr on BN, which was 2.2 eV too low. Three more were stopped unfinished.", "properties": {"electron barrier": {"bar": "missed, with an error in a change of substrate of 0.63 eV, against a bar of 0.40 and 1.31 for predicting no change", "least_change_taken_as_resolved": "0.65 eV"}, "hole barrier": {"bar": "missed, with an error in a change of substrate of 0.80 eV, against a bar of 0.40 and 1.71 for predicting no change", "least_change_taken_as_resolved": "0.8 eV"}}, "failed": {"a barrier's change between two metals on one substrate": "an error of 0.44 eV, against a bar of 0.40 and 0.38 for predicting no change", "work of separation": "an error in a change of 1.04 J/m², against a bar of 0.45 and 0.54 for predicting no change"}}, "known_limit": "Against measurements of liquid metals on crystals with a gap, this method's works of separation did worse than predicting no change. They are those of ideal, clean faces, and can be many times the measured ones, above all on diamond, SiC and nitrides. Our DFT code often warns that a k-mesh, which is shifted off Γ, lacks the crystal's symmetry. For 107 bulk crystals with that warning, the HSE06 gaps were within 0.1 eV of VASP's. Its effect on the slabs is untested.", "warnings": ["Nothing tests how far the two crystals would react in time, or whether this interface could be grown. Other faces, endings or oxygen contents can give very different values."], "substrate": {"formula": "Mg2Si", "space_group": "Fm-3m", "lattice_lengths_A": [6.322, 6.322, 6.322], "face": "(111)", "cells_in_the_ending": 1, "outer_planes_before_relaxing": "Mg, Si at 0.9 Å, Mg at 1.8 Å", "on_the_relaxed_bare_face": "each element's outermost atom lies at a depth of 0.0 Å for Mg and 0.7 Å for Si", "hse06_gap_eV": 0.54, "r2scan_rvv10_gap_without_spin_orbit_coupling_eV": 0.4, "spin_orbit_coupling_included": false, "bare_ionisation_energy_eV": 3.44, "bare_electron_affinity_eV": 2.9}, "film": {"formula": "Pt2Si", "space_group": "I4/mmm", "lattice_lengths_A": [3.938, 3.938, 5.954], "face": "(100)", "cells_in_the_ending": 1, "outer_planes_before_relaxing": "Pt₂Si, Pt₂Si at 2.0 Å", "on_the_relaxed_bare_face": "each element's outermost atom lies at a depth of 0.0 Å for Si and 0.1 Å for Pt", "note": "The lattice lengths are the unstrained crystal's, and the bare levels the strained film's.", "bare_work_function_eV": 5.29}, "fit": "6 cells of Pt₂Si(100) on 8 of Mg₂Si(111), with [010] along [1-21], in 138.4 Å² and 276 atoms; the film is strained by +0.1% and −1.7% in the plane and +1.1% along its normal", "values": {"electron_barrier_eV": 0.09, "hole_barrier_eV": 0.45, "work_of_separation_J_per_m2": 2.18, "shortest_distance_across_A": 2.44, "interface_dipole_eV": 2.3}, "standard_errors": {}, "definitions": {"electron_barrier_eV": "The substrate's conduction edge less the Fermi level.", "hole_barrier_eV": "The Fermi level less the substrate's valence edge.", "work_of_separation_J_per_m2": "The energy to part the interface into two relaxed slabs, with the film still strained.", "shortest_distance_across_A": "The shortest distance between an atom of the substrate and one of the film.", "interface_dipole_eV": "How far joining raises the film's levels against the substrate's, from where a common vacuum level puts them."}, "search": ["the learned potential PET-MAD, with D3's dispersion, relaxed 32 placings, and has a work of separation of 2.36 J/m² for this one", "Mg₂Si ends, before relaxing and in one cell of its face, in Mg, Si at 0.9 Å, Mg at 1.8 Å", "Pt₂Si ends, before relaxing and in one cell of its face, in Pt₂Si, Pt₂Si at 2.0 Å"], "other_endings": [], "bonding": "shortest distance across 2.44 Å (Pt–Si, the film's atom first); contacts within 1.17 times their covalent radii and 0.7 Å of both atoms' shortest: Pt–Si 7.2 per nm² at 2.44–2.70 Å, Pt–Mg 18.8 per nm² at 2.61–3.19 Å, Si–Mg 3.6 per nm² at 2.61–2.92 Å", "structure": {"cell_A": [[0.0, 7.743, 0.0], [-17.881, 0.0, 0.0], [0.0, 0.0, 50.4]], "symbols": "Mg Si Mg Mg Si Mg Mg Si Mg Mg Si Mg Mg Si Mg Mg Si Mg Mg Si Mg Mg Si Mg Mg Si Mg Mg Si Mg Mg Si Mg Mg Si Mg Mg Si Mg Mg Si Mg Mg Si Mg Mg Si Mg Mg Si Mg Mg Si Mg Mg Si Mg Mg Si Mg Mg Si Mg Mg Si Mg Mg Si Mg Mg Si Mg Mg Si Mg Mg Si Mg Mg Si Mg Mg Si Mg Mg Si Mg Mg Si Mg Mg Si Mg Mg Si Mg Mg Si Mg Mg Si Mg Mg Si Mg Mg Si Mg Mg Si Mg Mg Si Mg Mg Si Mg Mg Si Mg Mg Si Mg Mg Si Mg Mg Si Mg Mg Si Mg Mg Si Mg Mg Si Mg Mg Si Mg Mg Si Mg Mg Si Mg Mg Si Mg Mg Si Mg Mg Si Mg Mg Si Mg Mg Si Mg Mg Si Mg Mg Si Mg Pt Pt Si Pt Pt Si Pt Pt Si Pt Pt Si Pt Pt Si Pt Pt Si Pt Pt Si Pt Pt Si Pt Pt Si Pt Pt Si Pt Pt Si Pt Pt Si Pt Pt Si Pt Pt Si Pt Pt Si Pt Pt Si Pt Pt Si Pt Pt Si Pt Pt Si Pt Pt Si Pt Pt Si Pt Pt Si Pt Pt Si Pt Pt Si Pt Pt Si Pt Pt Si Pt Pt Si Pt Pt Si Pt Pt Si Pt Pt Si Pt Pt Si Pt Pt Si Pt Pt Si Pt Pt Si Pt Pt Si Pt Pt Si", "substrate_atoms": 168, "positions_from_the_learned_potential_A": [[-13.41, 2.58, 7.67], [-13.41, 0.0, 8.35], [-11.17, 1.29, 9.34], [-13.41, 0.0, 11.12], [-11.17, 1.29, 12.05], [-13.41, 2.58, 12.95], [-11.18, 1.29, 14.78], [-13.41, 2.58, 15.69], [-13.41, 7.74, 16.6], [-13.41, 2.58, 18.43], [-13.41, 7.74, 19.34], [-11.18, 1.29, 20.25], [-13.41, 7.74, 22.08], [-11.18, 1.29, 22.99], [-13.41, 2.58, 23.9], [-11.18, 1.29, 25.72], [-13.43, 2.58, 26.61], [-13.4, 7.72, 27.48], [-13.49, 2.61, 29.29], [-13.35, 0.11, 30.12], [-11.09, 1.43, 30.61], [-15.65, 6.45, 7.67], [-15.65, 3.87, 8.35], [-13.41, 5.16, 9.34], [-15.64, 3.87, 11.12], [-13.41, 5.16, 12.05], [-15.65, 6.45, 12.95], [-13.41, 5.16, 14.78], [-15.65, 6.45, 15.69], [-15.65, 3.87, 16.6], [-15.65, 6.45, 18.43], [-15.65, 3.87, 19.34], [-13.41, 5.16, 20.25], [-15.65, 3.87, 22.08], [-13.41, 5.16, 22.99], [-15.65, 6.45, 23.9], [-13.41, 5.16, 25.72], [-15.67, 6.46, 26.65], [-15.7, 3.9, 27.54], [-15.67, 6.72, 29.4], [-15.67, 3.83, 30.2], [-13.56, 5.25, 30.69], [-8.94, 2.58, 7.67], [-8.94, 0.0, 8.35], [-6.7, 1.29, 9.34], [-8.94, 0.0, 11.12], [-6.7, 1.29, 12.05], [-8.94, 2.58, 12.95], [-6.71, 1.29, 14.78], [-8.94, 2.58, 15.69], [-8.94, 7.74, 16.6], [-8.94, 2.58, 18.43], [-8.94, 7.74, 19.34], [-6.71, 1.29, 20.25], [-8.94, 7.74, 22.08], [-6.71, 1.29, 22.99], [-8.94, 2.58, 23.9], [-6.71, 1.29, 25.72], [-8.91, 2.59, 26.66], [-8.9, 0.04, 27.58], [-8.87, 2.86, 29.45], [-8.91, 0.07, 30.33], [-6.66, 1.38, 30.82], [-11.18, 6.45, 7.67], [-11.18, 3.87, 8.35], [-8.94, 5.16, 9.34], [-11.17, 3.87, 11.12], [-8.94, 5.16, 12.05], [-11.18, 6.45, 12.95], [-8.94, 5.16, 14.78], [-11.18, 6.45, 15.69], [-11.18, 3.87, 16.6], [-11.18, 6.45, 18.43], [-11.18, 3.87, 19.34], [-8.94, 5.16, 20.25], [-11.18, 3.87, 22.08], [-8.94, 5.16, 22.99], [-11.18, 6.45, 23.9], [-8.94, 5.16, 25.72], [-11.15, 6.45, 26.62], [-11.17, 3.84, 27.5], [-11.09, 6.49, 29.32], [-11.2, 4.0, 30.16], [-9.19, 5.36, 31.5], [-4.47, 2.58, 7.67], [-4.47, 0.0, 8.35], [-2.23, 1.29, 9.34], [-4.47, 0.0, 11.12], [-2.23, 1.29, 12.05], [-4.47, 2.58, 12.95], [-2.24, 1.29, 14.78], [-4.47, 2.58, 15.69], [-4.47, 7.74, 16.6], [-4.47, 2.58, 18.43], [-4.47, 7.74, 19.34], [-2.24, 1.29, 20.25], [-4.47, 7.74, 22.08], [-2.24, 1.29, 22.99], [-4.47, 2.58, 23.9], [-2.24, 1.29, 25.72], [-4.47, 2.59, 26.62], [-4.52, 7.74, 27.49], [-4.38, 2.64, 29.32], [-4.5, 0.04, 30.14], [-2.94, 1.42, 31.77], [-6.71, 6.45, 7.67], [-6.71, 3.87, 8.35], [-4.47, 5.16, 9.34], [-6.7, 3.87, 11.12], [-4.47, 5.16, 12.05], [-6.71, 6.45, 12.95], [-4.47, 5.16, 14.78], [-6.71, 6.45, 15.69], [-6.71, 3.87, 16.6], [-6.71, 6.45, 18.43], [-6.71, 3.87, 19.34], [-4.47, 5.16, 20.25], [-6.71, 3.87, 22.08], [-4.47, 5.16, 22.99], [-6.71, 6.45, 23.9], [-4.47, 5.16, 25.72], [-6.72, 6.43, 26.64], [-6.67, 3.87, 27.56], [-6.72, 6.44, 29.4], [-6.57, 4.01, 30.52], [-4.08, 5.37, 31.23], [-17.88, 2.58, 7.67], [-17.88, 0.0, 8.35], [-15.64, 1.29, 9.34], [-17.88, 0.0, 11.12], [-15.65, 1.29, 12.05], [-0.0, 2.58, 12.95], [-15.65, 1.29, 14.78], [0.0, 2.58, 15.69], [0.0, 0.0, 16.6], [0.0, 2.58, 18.43], [0.0, 0.0, 19.34], [-15.65, 1.29, 20.25], [0.0, 0.0, 22.08], [-15.65, 1.29, 22.99], [0.0, 2.58, 23.9], [-15.65, 1.29, 25.72], [-0.0, 2.55, 26.62], [-0.02, 7.72, 27.54], [-17.87, 2.44, 29.37], [-0.05, 0.12, 30.63], [-15.41, 1.4, 31.6], [-2.23, 6.45, 7.67], [-2.23, 3.87, 8.35], [-17.88, 5.16, 9.34], [-2.23, 3.87, 11.12], [-17.88, 5.16, 12.05], [-2.24, 6.45, 12.95], [-0.0, 5.16, 14.78], [-2.24, 6.45, 15.69], [-2.24, 3.87, 16.6], [-2.24, 6.45, 18.43], [-2.24, 3.87, 19.34], [-0.0, 5.16, 20.25], [-2.24, 3.87, 22.08], [0.0, 5.16, 22.99], [-2.24, 6.45, 23.9], [0.0, 5.16, 25.72], [-2.24, 6.46, 26.62], [-2.2, 3.89, 27.51], [-2.23, 6.66, 29.33], [-2.21, 3.86, 30.13], [-0.03, 5.14, 30.5], [-16.67, 5.57, 42.67], [-13.83, 5.57, 42.67], [-15.25, 7.5, 42.73], [-13.76, 7.5, 40.69], [-16.75, 7.5, 40.69], [-0.35, 5.57, 40.82], [-16.76, 5.57, 38.73], [-13.74, 5.57, 38.73], [-15.25, 7.51, 38.74], [-13.8, 7.48, 36.77], [-16.7, 7.52, 36.7], [-0.34, 5.61, 36.73], [-16.57, 5.51, 34.82], [-13.67, 5.6, 34.77], [-15.3, 7.47, 34.38], [-13.61, 7.28, 32.5], [-16.36, 6.68, 32.15], [-0.28, 5.26, 33.13], [-10.71, 5.57, 42.67], [-7.87, 5.57, 42.67], [-9.29, 7.5, 42.73], [-7.8, 7.5, 40.69], [-10.79, 7.5, 40.69], [-12.27, 5.57, 40.82], [-10.8, 5.57, 38.73], [-7.78, 5.57, 38.73], [-9.29, 7.51, 38.74], [-7.82, 7.48, 36.78], [-10.79, 7.51, 36.78], [-12.28, 5.57, 36.79], [-10.74, 5.53, 34.86], [-7.85, 5.55, 34.78], [-9.36, 7.47, 34.72], [-7.96, 7.48, 32.64], [-10.76, 7.45, 32.67], [-12.07, 5.44, 32.95], [-4.75, 5.57, 42.67], [-1.91, 5.57, 42.67], [-3.33, 7.5, 42.73], [-1.84, 7.5, 40.69], [-4.83, 7.5, 40.69], [-6.31, 5.57, 40.82], [-4.84, 5.57, 38.73], [-1.82, 5.57, 38.73], [-3.33, 7.51, 38.74], [-1.89, 7.53, 36.71], [-4.8, 7.49, 36.77], [-6.31, 5.57, 36.76], [-4.88, 5.63, 34.73], [-1.91, 5.59, 34.78], [-3.18, 7.5, 34.25], [-1.08, 7.6, 32.89], [-5.02, 7.5, 32.6], [-6.46, 5.52, 32.84], [-16.67, 1.69, 42.67], [-13.83, 1.7, 42.67], [-15.25, 3.63, 42.73], [-13.76, 3.63, 40.69], [-16.75, 3.63, 40.69], [-0.35, 1.7, 40.82], [-16.76, 1.7, 38.73], [-13.74, 1.7, 38.73], [-15.25, 3.63, 38.74], [-13.78, 3.63, 36.75], [-16.74, 3.63, 36.77], [-0.33, 1.69, 36.75], [-16.69, 1.71, 34.69], [-13.84, 1.59, 34.82], [-15.15, 3.61, 34.72], [-13.58, 3.56, 32.79], [-16.36, 3.68, 32.52], [-0.31, 2.17, 32.81], [-10.71, 1.69, 42.67], [-7.87, 1.7, 42.67], [-9.29, 3.63, 42.73], [-7.8, 3.63, 40.69], [-10.79, 3.63, 40.69], [-12.27, 1.7, 40.82], [-10.8, 1.7, 38.73], [-7.78, 1.7, 38.73], [-9.29, 3.63, 38.74], [-7.81, 3.64, 36.77], [-10.77, 3.61, 36.78], [-12.3, 1.68, 36.79], [-10.89, 1.68, 34.81], [-8.07, 1.67, 34.92], [-9.36, 3.62, 34.63], [-7.81, 3.42, 32.67], [-10.78, 3.41, 32.55], [-12.36, 1.54, 32.97], [-4.75, 1.69, 42.67], [-1.91, 1.7, 42.67], [-3.33, 3.63, 42.73], [-1.84, 3.63, 40.69], [-4.83, 3.63, 40.69], [-6.31, 1.7, 40.82], [-4.84, 1.7, 38.73], [-1.82, 1.7, 38.73], [-3.33, 3.63, 38.74], [-1.84, 3.65, 36.75], [-4.81, 3.64, 36.73], [-6.3, 1.68, 36.7], [-4.54, 1.6, 34.85], [-1.71, 1.8, 34.73], [-3.37, 3.68, 34.7], [-2.13, 3.81, 32.57], [-5.03, 3.5, 32.79], [-6.37, 1.56, 33.42]], "relaxed_positions_A": [[-13.41, 2.58, 7.67], [-13.41, 0.0, 8.35], [-11.17, 1.29, 9.34], [-13.41, 0.0, 11.12], [-11.17, 1.29, 12.05], [-13.41, 2.58, 12.95], [-11.18, 1.29, 14.78], [-13.41, 2.58, 15.69], [-13.41, 7.74, 16.6], [-13.41, 2.58, 18.43], [-13.41, 7.74, 19.34], [-11.18, 1.29, 20.25], [-13.41, 7.74, 22.08], [-11.18, 1.29, 22.99], [-13.41, 2.58, 23.9], [-11.18, 1.29, 25.72], [-13.42, 2.59, 26.62], [-13.41, 7.72, 27.49], [-13.49, 2.61, 29.32], [-13.35, 0.12, 30.13], [-11.1, 1.43, 30.62], [-15.65, 6.45, 7.67], [-15.65, 3.87, 8.35], [-13.41, 5.16, 9.34], [-15.64, 3.87, 11.12], [-13.41, 5.16, 12.05], [-15.65, 6.45, 12.95], [-13.41, 5.16, 14.78], [-15.65, 6.45, 15.69], [-15.65, 3.87, 16.6], [-15.65, 6.45, 18.43], [-15.65, 3.87, 19.34], [-13.41, 5.16, 20.25], [-15.65, 3.87, 22.08], [-13.41, 5.16, 22.99], [-15.65, 6.45, 23.9], [-13.41, 5.16, 25.72], [-15.68, 6.46, 26.65], [-15.69, 3.9, 27.57], [-15.66, 6.72, 29.4], [-15.65, 3.83, 30.25], [-13.56, 5.28, 30.71], [-8.94, 2.58, 7.67], [-8.94, 0.0, 8.35], [-6.7, 1.29, 9.34], [-8.94, 0.0, 11.12], [-6.7, 1.29, 12.05], [-8.94, 2.58, 12.95], [-6.71, 1.29, 14.78], [-8.94, 2.58, 15.69], [-8.94, 7.74, 16.6], [-8.94, 2.58, 18.43], [-8.94, 7.74, 19.34], [-6.71, 1.29, 20.25], [-8.94, 7.74, 22.08], [-6.71, 1.29, 22.99], [-8.94, 2.58, 23.9], [-6.71, 1.29, 25.72], [-8.91, 2.59, 26.69], [-8.9, 0.04, 27.63], [-8.84, 2.87, 29.53], [-8.91, 0.08, 30.38], [-6.65, 1.37, 30.83], [-11.18, 6.45, 7.67], [-11.18, 3.87, 8.35], [-8.94, 5.16, 9.34], [-11.17, 3.87, 11.12], [-8.94, 5.16, 12.05], [-11.18, 6.45, 12.95], [-8.94, 5.16, 14.78], [-11.18, 6.45, 15.69], [-11.18, 3.87, 16.6], [-11.18, 6.45, 18.43], [-11.18, 3.87, 19.34], [-8.94, 5.16, 20.25], [-11.18, 3.87, 22.08], [-8.94, 5.16, 22.99], [-11.18, 6.45, 23.9], [-8.94, 5.16, 25.72], [-11.16, 6.45, 26.63], [-11.16, 3.85, 27.53], [-11.08, 6.5, 29.34], [-11.2, 4.01, 30.2], [-9.24, 5.41, 31.58], [-4.47, 2.58, 7.67], [-4.47, 0.0, 8.35], [-2.23, 1.29, 9.34], [-4.47, 0.0, 11.12], [-2.23, 1.29, 12.05], [-4.47, 2.58, 12.95], [-2.24, 1.29, 14.78], [-4.47, 2.58, 15.69], [-4.47, 7.74, 16.6], [-4.47, 2.58, 18.43], [-4.47, 7.74, 19.34], [-2.24, 1.29, 20.25], [-4.47, 7.74, 22.08], [-2.24, 1.29, 22.99], [-4.47, 2.58, 23.9], [-2.24, 1.29, 25.72], [-4.47, 2.58, 26.63], [-4.52, 7.73, 27.52], [-4.37, 2.63, 29.35], [-4.5, 0.03, 30.18], [-3.03, 1.44, 31.87], [-6.71, 6.45, 7.67], [-6.71, 3.87, 8.35], [-4.47, 5.16, 9.34], [-6.7, 3.87, 11.12], [-4.47, 5.16, 12.05], [-6.71, 6.45, 12.95], [-4.47, 5.16, 14.78], [-6.71, 6.45, 15.69], [-6.71, 3.87, 16.6], [-6.71, 6.45, 18.43], [-6.71, 3.87, 19.34], [-4.47, 5.16, 20.25], [-6.71, 3.87, 22.08], [-4.47, 5.16, 22.99], [-6.71, 6.45, 23.9], [-4.47, 5.16, 25.72], [-6.72, 6.43, 26.66], [-6.66, 3.87, 27.58], [-6.72, 6.42, 29.46], [-6.51, 4.01, 30.59], [-3.95, 5.43, 31.37], [-17.88, 2.58, 7.67], [-17.88, 0.0, 8.35], [-15.64, 1.29, 9.34], [-17.88, 0.0, 11.12], [-15.65, 1.29, 12.05], [0.0, 2.58, 12.95], [-15.65, 1.29, 14.78], [0.0, 2.58, 15.69], [0.0, 0.0, 16.6], [0.0, 2.58, 18.43], [0.0, 0.0, 19.34], [-15.65, 1.29, 20.25], [0.0, 0.0, 22.08], [-15.65, 1.29, 22.99], [0.0, 2.58, 23.9], [-15.65, 1.29, 25.72], [0.0, 2.55, 26.64], [-0.02, 7.72, 27.54], [-17.84, 2.44, 29.4], [-0.03, 0.09, 30.63], [-15.42, 1.38, 31.61], [-2.23, 6.45, 7.67], [-2.23, 3.87, 8.35], [-17.88, 5.16, 9.34], [-2.23, 3.87, 11.12], [-17.88, 5.16, 12.05], [-2.24, 6.45, 12.95], [0.0, 5.16, 14.78], [-2.24, 6.45, 15.69], [-2.24, 3.87, 16.6], [-2.24, 6.45, 18.43], [-2.24, 3.87, 19.34], [0.0, 5.16, 20.25], [-2.24, 3.87, 22.08], [0.0, 5.16, 22.99], [-2.24, 6.45, 23.9], [0.0, 5.16, 25.72], [-2.24, 6.46, 26.63], [-2.2, 3.88, 27.53], [-2.23, 6.67, 29.35], [-2.19, 3.84, 30.17], [-0.02, 5.13, 30.52], [-16.67, 5.56, 42.69], [-13.83, 5.56, 42.69], [-15.25, 7.5, 42.75], [-13.76, 7.5, 40.71], [-16.75, 7.5, 40.71], [-0.35, 5.57, 40.84], [-16.76, 5.57, 38.75], [-13.74, 5.57, 38.76], [-15.25, 7.5, 38.76], [-13.81, 7.48, 36.78], [-16.7, 7.52, 36.72], [-0.33, 5.6, 36.76], [-16.56, 5.52, 34.84], [-13.68, 5.61, 34.79], [-15.33, 7.47, 34.38], [-13.6, 7.31, 32.55], [-16.34, 6.65, 32.17], [-0.26, 5.31, 33.15], [-10.71, 5.56, 42.69], [-7.87, 5.56, 42.69], [-9.29, 7.5, 42.75], [-7.8, 7.5, 40.71], [-10.79, 7.5, 40.71], [-12.27, 5.57, 40.84], [-10.8, 5.57, 38.75], [-7.78, 5.57, 38.76], [-9.29, 7.5, 38.76], [-7.81, 7.48, 36.79], [-10.8, 7.49, 36.78], [-12.29, 5.56, 36.81], [-10.74, 5.52, 34.85], [-7.85, 5.55, 34.79], [-9.36, 7.47, 34.77], [-7.96, 7.51, 32.68], [-10.77, 7.46, 32.73], [-12.08, 5.45, 32.95], [-4.75, 5.56, 42.69], [-1.91, 5.56, 42.69], [-3.33, 7.5, 42.75], [-1.84, 7.5, 40.71], [-4.83, 7.5, 40.71], [-6.31, 5.57, 40.84], [-4.84, 5.57, 38.75], [-1.82, 5.57, 38.76], [-3.33, 7.5, 38.76], [-1.87, 7.53, 36.72], [-4.77, 7.48, 36.76], [-6.3, 5.57, 36.77], [-4.89, 5.61, 34.73], [-1.89, 5.59, 34.8], [-3.2, 7.48, 34.34], [-1.16, 7.58, 32.83], [-5.03, 7.5, 32.67], [-6.48, 5.54, 32.83], [-16.67, 1.69, 42.69], [-13.83, 1.69, 42.69], [-15.25, 3.63, 42.75], [-13.76, 3.63, 40.71], [-16.75, 3.63, 40.71], [-0.35, 1.69, 40.84], [-16.76, 1.69, 38.75], [-13.74, 1.69, 38.76], [-15.25, 3.63, 38.76], [-13.78, 3.62, 36.75], [-16.74, 3.62, 36.78], [-0.32, 1.69, 36.77], [-16.68, 1.71, 34.72], [-13.85, 1.58, 34.81], [-15.16, 3.61, 34.75], [-13.59, 3.58, 32.82], [-16.4, 3.66, 32.57], [-0.29, 2.08, 32.85], [-10.71, 1.69, 42.69], [-7.87, 1.69, 42.69], [-9.29, 3.63, 42.75], [-7.8, 3.63, 40.71], [-10.79, 3.63, 40.71], [-12.27, 1.69, 40.84], [-10.8, 1.69, 38.75], [-7.78, 1.69, 38.76], [-9.29, 3.63, 38.76], [-7.82, 3.64, 36.79], [-10.79, 3.62, 36.8], [-12.31, 1.66, 36.81], [-10.89, 1.69, 34.83], [-8.06, 1.68, 34.92], [-9.35, 3.62, 34.71], [-7.83, 3.45, 32.7], [-10.79, 3.43, 32.61], [-12.36, 1.56, 33.0], [-4.75, 1.69, 42.69], [-1.91, 1.69, 42.69], [-3.33, 3.63, 42.75], [-1.84, 3.63, 40.71], [-4.83, 3.63, 40.71], [-6.31, 1.69, 40.84], [-4.84, 1.69, 38.75], [-1.82, 1.69, 38.76], [-3.33, 3.63, 38.76], [-1.83, 3.65, 36.76], [-4.81, 3.63, 36.74], [-6.3, 1.67, 36.7], [-4.55, 1.63, 34.84], [-1.71, 1.77, 34.76], [-3.36, 3.69, 34.73], [-2.05, 3.78, 32.61], [-5.0, 3.5, 32.77], [-6.37, 1.59, 33.42]], "largest_force_eV_per_A": 0.067}, "run_times": ["structure search with the learned potential PET-MAD and D3 (276 atoms): 474 s on 16 vCPUs (AMD EPYC).", "r²SCAN+rVV10 potentials and edges of a bulk crystal in our DFT code (3 atoms): 5 s on 16 vCPUs (AMD EPYC).", "HSE06 band edges of a bulk crystal in our DFT code (3 atoms): 7 s on 16 vCPUs (AMD EPYC).", "r²SCAN+rVV10 relaxation of a slab in our DFT code, 3 runs (108 to 276 atoms): 194 to 1,457 s each on 16 vCPUs (Intel Xeon).", "r²SCAN+rVV10 single point of a slab in our DFT code, 3 runs (108 to 276 atoms): 112 to 655 s each on 16 vCPUs (Intel Xeon)."]}